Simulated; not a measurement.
{"material": "amorphous Ge₃₁Sb₂₁Se₂₆.₄Te₂₁.₆", "family": "chalcogenide glasses", "design": {"Ge": 31, "As": 0, "Sb": 21, "Si": 0, "Ga": 0, "chalcogens": {"Se": 55, "Te": 45}}, "nominal_atomic_percent": {"Ge": 31, "Sb": 21, "Se": 26.4, "Te": 21.6}, "method": "One small cell of this glass, which a learned potential quenched from the melt. r²SCAN-D3 in the DFT code relaxed the atoms without spin, in a cell whose volume the potential had set, and HSE06 was run on the result. A gap lies between a cell's highest filled and lowest empty levels at Γ. The gap without tail states leaves about four orbitals per hundred atoms out of each band. The formation energy is from the elements' crystals, with no correction. The quench is many orders of magnitude faster than any real melt's, and the glass has no hydrogen or pores, so a deposited film may be denser or lighter. This composition may crystallise or unmix when it is really melted. In tests r²SCAN-D3 lowered the potential's resting cells by 20 to 75 meV/atom, so the potential's structures are approximate.", "check_against_measurements": "None of these values has been checked against measurements.", "atoms_in_the_cell": {"Ge": 25, "Sb": 18, "Se": 21, "Te": 17}, "shows_crystalline_order": false, "formation_energy_ev_per_atom": -0.027, "r2scan_gap_ev": 0.439, "r2scan_gap_without_tail_states_ev": 1.013, "hse06_gap_ev": 0.658, "hse06_gap_without_tail_states_ev": 1.3, "relaxation": {"converged": true, "steps": 13, "energy_change_ev": -2.261, "largest_force_left_ev_per_angstrom": 0.053}, "structure_from_the_learned_potential": {"cubic_cell_side_angstrom": 13.518, "positions_angstrom": {"Ge": [[10.04, 7.08, 9.4], [5.852, 13.175, 9.095], [2.767, 11.912, 7.129], [3.37, 12.693, 3.432], [0.625, 3.043, 11.301], [4.553, 10.568, 3.152], [6.301, 4.581, 12.599], [13.13, 10.587, 12.924], [5.213, 3.946, 2.364], [5.181, 12.484, 6.788], [2.023, 12.894, 10.602], [12.944, 9.37, 6.818], [9.557, 1.439, 7.963], [12.113, 4.399, 8.791], [2.829, 9.141, 13.01], [2.55, 4.549, 5.463], [3.117, 8.848, 4.287], [13.394, 0.59, 0.355], [0.827, 5.642, 8.392], [10.121, 7.712, 4.841], [8.718, 5.904, 6.362], [4.694, 5.763, 5.605], [0.969, 8.381, 2.906], [4.808, 10.041, 0.789], [4.402, 11.739, 10.678]], "Sb": [[12.858, 12.827, 11.525], [6.019, 9.602, 9.994], [13.254, 4.3, 2.467], [12.113, 13.131, 2.512], [9.307, 10.668, 7.965], [9.518, 3.79, 0.761], [13.417, 6.683, 12.791], [2.067, 8.056, 6.874], [2.491, 13.447, 0.927], [8.875, 2.094, 3.059], [7.179, 10.937, 3.769], [9.795, 12.131, 5.489], [12.094, 11.229, 8.667], [7.777, 10.476, 12.114], [10.475, 7.521, 13.293], [6.665, 8.266, 0.115], [7.77, 3.149, 9.518], [4.852, 1.039, 4.708]], "Se": [[10.076, 8.92, 10.939], [1.413, 5.306, 10.893], [4.647, 7.074, 3.626], [10.657, 5.126, 10.607], [4.494, 7.018, 7.58], [11.783, 9.677, 4.716], [4.214, 3.907, 0.119], [2.044, 7.213, 0.906], [6.246, 1.552, 2.404], [7.88, 6.853, 8.447], [11.628, 7.413, 7.599], [2.132, 3.725, 7.628], [1.873, 0.22, 8.346], [12.775, 2.202, 9.555], [1.421, 10.944, 1.015], [8.213, 0.655, 6.032], [12.75, 2.87, 13.298], [7.385, 5.186, 1.323], [5.52, 2.016, 8.903], [0.474, 8.862, 11.442], [2.589, 10.034, 8.585]], "Te": [[8.254, 8.497, 3.029], [5.488, 12.315, 13.107], [6.813, 4.253, 5.491], [11.155, 9.943, 0.969], [10.596, 3.957, 6.671], [2.844, 1.7, 11.624], [0.54, 6.119, 4.724], [12.102, 2.118, 3.909], [6.284, 10.147, 6.324], [2.628, 2.668, 3.655], [4.787, 7.535, 11.469], [7.699, 2.184, 12.17], [11.961, 13.429, 6.936], [10.836, 5.858, 2.6], [1.338, 11.858, 4.908], [8.489, 12.782, 9.68], [9.538, 13.409, 1.451]]}}, "structure_relaxed_by_dft": {"cubic_cell_side_angstrom": 13.518, "positions_angstrom": {"Ge": [[10.217, 7.324, 9.416], [5.783, 13.311, 9.08], [2.873, 12.129, 7.016], [3.458, 12.763, 3.277], [0.889, 2.949, 11.355], [4.613, 10.595, 3.108], [6.063, 4.469, 12.558], [12.898, 10.456, 12.979], [5.189, 3.795, 2.425], [5.298, 12.724, 6.681], [2.052, 12.721, 10.677], [12.775, 9.498, 6.716], [9.564, 1.577, 8.471], [12.441, 4.454, 8.9], [2.67, 9.107, 12.979], [2.672, 4.409, 5.359], [3.04, 8.86, 3.987], [13.46, 0.467, 0.362], [1.239, 5.47, 8.42], [9.9, 7.644, 4.565], [9.141, 5.937, 6.362], [4.792, 5.751, 5.329], [0.734, 8.457, 2.854], [4.699, 9.978, 0.758], [4.48, 11.715, 10.612]], "Sb": [[12.877, 12.734, 11.565], [5.957, 9.514, 9.947], [0.264, 4.392, 2.447], [12.196, 13.289, 2.605], [9.247, 10.83, 7.903], [9.365, 3.768, 0.554], [13.133, 6.554, 12.772], [2.304, 8.256, 6.573], [2.432, 13.06, 0.64], [8.985, 2.171, 2.955], [7.176, 10.816, 3.872], [9.588, 12.651, 5.667], [12.047, 11.377, 8.578], [7.752, 10.349, 12.046], [10.436, 7.334, 0.159], [6.561, 8.214, 0.113], [7.776, 3.279, 9.67], [4.892, 1.076, 4.671]], "Se": [[9.99, 8.988, 11.065], [1.9, 5.018, 10.779], [4.354, 6.915, 3.295], [10.89, 5.33, 10.618], [4.511, 7.0, 7.302], [11.028, 9.694, 4.908], [4.058, 3.953, 0.283], [1.778, 7.135, 0.905], [6.289, 1.349, 2.434], [8.165, 7.022, 8.254], [12.048, 7.469, 7.906], [2.129, 3.376, 7.379], [1.813, 0.185, 8.469], [12.82, 2.186, 9.774], [1.084, 10.607, 1.201], [8.164, 1.139, 6.482], [13.109, 2.842, 13.422], [7.261, 5.137, 1.19], [5.486, 2.162, 9.288], [13.438, 8.714, 11.403], [2.692, 10.134, 8.34]], "Te": [[7.663, 8.119, 3.3], [5.497, 12.238, 13.06], [7.097, 4.5, 5.386], [10.823, 9.973, 0.984], [10.784, 3.861, 6.914], [2.973, 1.442, 11.844], [0.6, 6.0, 4.828], [12.063, 2.392, 3.688], [6.255, 10.297, 6.483], [2.471, 2.731, 3.358], [4.806, 7.397, 11.423], [7.819, 2.109, 12.311], [12.102, 13.453, 6.723], [10.977, 6.033, 2.753], [1.419, 12.09, 4.811], [8.33, 12.814, 9.717], [9.581, 13.34, 1.501]]}}, "run_times": ["a learned potential's quench at 0.5 K/ps in LAMMPS, 4 melts to a run, 4 runs (400 to 401 atoms): 6,470 to 7,180 s each on 4 vCPUs (AMD EPYC).", "a learned potential's quench of 6 small cells in LAMMPS (78 atoms): 269 s on 4 vCPUs (AMD EPYC).", "r²SCAN-D3 relaxation, 6 runs (77 to 84 atoms): 132 to 286 s each on 16 vCPUs (AMD EPYC, Intel Xeon).", "r²SCAN-D3 single point, 6 runs (77 to 84 atoms): 11 to 26 s each on 16 vCPUs (AMD EPYC, Intel Xeon).", "HSE06 single point, 6 runs (77 to 84 atoms): 30 to 105 s each on 16 vCPUs (AMD EPYC, Intel Xeon)."]}